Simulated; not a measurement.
{"material": "I4/mmm La₂BiO₂(103) on P4₂/mnm MgF₂(100)", "family": "metals on semiconductors and insulators", "design": {"substrate": "MgF2", "film": "La2BiO2", "fit": 1}, "method": "One abrupt interface between two stoichiometric slabs in vacuum, at 0 K, with the film strained to the substrate. Indices are on the axes of each space group's standard setting. Each crystal was relaxed beforehand in r²SCAN+rVV10 in VASP. The learned potential PET-MAD ranked its faces and endings, and with D3 chose the arrangement, and but for magnetic metals and some other magnets set the film's thinning and inner displacements and each slab's far face, which DFT holds as they are. r²SCAN+rVV10 in our DFT code (PAW, 480 eV, dipole correction) relaxed up to 6 Å on each side of the interface, and the same atoms of each slab alone, for up to three pairs of endings. The values are those of the pair with the highest work of separation less the cost of its two cuts, which is the potential's less what the bare slabs gain in DFT. Band edges are those of the unstrained bulk crystals in HSE06, plus any spin–orbit shift from r²SCAN in VASP, lined up by the atoms' potentials in each slab's middle, and followed to the interface along any field there.", "check_against_measurements": {"summary": "The barriers were compared with published measurements on 249 pairs, whatever face was measured and with a pair's two barriers related by its measured gap, and were 0.45 eV off for electrons and 0.53 for holes (root mean square), with the largest misses on wide gaps. Their differences between two substrates under one metal beat predicting none, though for electrons only narrowly without the gaps of over 5 eV, but those between two metals on one substrate didn't: they were 0.44 eV off against 0.38, though 70% of those measured at 0.2 eV or more had the right sign. The works were compared with those of 62 pairs, mostly from liquid drops on ceramics or glass and then raised by 28% (the median by which the solid metals' calculated surface energies exceed their liquids' measured surface tensions), and were 0.76 J/m² too high on average, most of all on nitrides, SiC and diamond, and their differences were worse than predicting none (1.04 against 0.54 J/m²). The dipole is unchecked. Where two metals' barriers were calculated to differ by 0.65 eV or more, the measured difference was typically a third of that, so a ranking of metals is the calculation's, and may not hold in real contacts. The 25 electron barriers that were calculated at 0.6 eV or less, with 1.5 eV or more for holes, were 0.5 eV too low on average. About a fifth of the library was added after this comparison: most of its magnets, ordered alloys and semimetals, every crystal of over 24 atoms, and those with Pr, Nd or a noble gas. Eleven electron barriers with those metals, seven of them Cr's, were then 0.77 eV off, or 0.43 without Cr on BN, which was 2.2 eV too low. Three more were stopped unfinished.", "properties": {"electron barrier": {"bar": "missed, with an error in a change of substrate of 0.63 eV, against a bar of 0.40 and 1.31 for predicting no change", "least_change_taken_as_resolved": "0.65 eV"}, "hole barrier": {"bar": "missed, with an error in a change of substrate of 0.80 eV, against a bar of 0.40 and 1.71 for predicting no change", "least_change_taken_as_resolved": "0.8 eV"}}, "failed": {"a barrier's change between two metals on one substrate": "an error of 0.44 eV, against a bar of 0.40 and 0.38 for predicting no change", "work of separation": "an error in a change of 1.04 J/m², against a bar of 0.45 and 0.54 for predicting no change"}}, "known_limit": "Against measurements of liquid metals on crystals with a gap, this method's works of separation did worse than predicting no change. They are those of ideal, clean faces, and can be many times the measured ones, above all on diamond, SiC and nitrides.", "warnings": ["Nothing tests how far the two crystals would react in time, or whether this interface could be grown. Other faces, endings or oxygen contents can give very different values."], "substrate": {"formula": "MgF2", "space_group": "P4_2/mnm", "lattice_lengths_A": [4.586, 4.586, 3.027], "face": "(100)", "cells_in_the_ending": 1, "outer_planes_before_relaxing": "F, Mg at 0.9 Å, F at 1.8 Å, F at 2.3 Å", "on_the_relaxed_bare_face": "each element's outermost atom lies at a depth of 0.0 Å for F and 1.0 Å for Mg", "hse06_gap_eV": 9.63, "r2scan_rvv10_gap_without_spin_orbit_coupling_eV": 8.14, "spin_orbit_coupling_included": false, "bare_ionisation_energy_eV": 11.62, "bare_electron_affinity_eV": 1.99}, "film": {"formula": "La2BiO2", "space_group": "I4/mmm", "lattice_lengths_A": [4.058, 4.058, 14.129], "face": "(103)", "cells_in_the_ending": 1, "outer_planes_before_relaxing": "O, La₂Bi at 0.8 Å, O at 1.5 Å", "on_the_relaxed_bare_face": "each element's outermost atom lies at a depth of 0.0 Å for O, 0.6 Å for Bi and 0.7 Å for La", "note": "The lattice lengths are the unstrained crystal's, and the bare levels the strained film's.", "bare_work_function_eV": 3.59}, "fit": "3 cells of La₂BiO₂(103) on 8 of MgF₂(100), with [3-3-1] along [01-1], in 111.1 Å² and 252 atoms; the film is strained by −0.5% and −1.6% in the plane and +1.2% along its normal", "values": {"electron_barrier_eV": 2.68, "hole_barrier_eV": 6.95, "work_of_separation_J_per_m2": 0.89, "shortest_distance_across_A": 2.06, "interface_dipole_eV": -1.07}, "standard_errors": {}, "definitions": {"electron_barrier_eV": "The substrate's conduction edge less the Fermi level.", "hole_barrier_eV": "The Fermi level less the substrate's valence edge.", "work_of_separation_J_per_m2": "The energy to part the interface into two relaxed slabs, with the film still strained.", "shortest_distance_across_A": "The shortest distance between an atom of the substrate and one of the film.", "interface_dipole_eV": "How far joining raises the film's levels against the substrate's, from where a common vacuum level puts them."}, "search": ["the learned potential PET-MAD, with D3's dispersion, relaxed 32 placings, and has a work of separation of 0.96 J/m² for this one", "MgF₂ ends, before relaxing and in one cell of its face, in F, Mg at 0.9 Å, F at 1.8 Å, F at 2.3 Å", "La₂BiO₂ ends, before relaxing and in one cell of its face, in O, La₂Bi at 0.8 Å, O at 1.5 Å"], "other_endings": [], "bonding": "shortest distance across 2.06 Å (O–Mg, the film's atom first); contacts within 1.17 times their covalent radii and 0.7 Å of both atoms' shortest: O–Mg 2.7 per nm² at 2.06–2.14 Å, La–F 7.2 per nm² at 2.44–2.78 Å, Bi–Mg 1.8 per nm² at 3.20–3.21 Å", "structure": {"cell_A": [[6.053, 9.173, 0.0], [-6.053, 9.173, 0.0], [0.0, 0.0, 44.8]], "symbols": "F Mg F F Mg F F Mg F F Mg F F Mg F F Mg F F Mg F F Mg F F Mg F F Mg F F Mg F F Mg F F Mg F F Mg F F Mg F F Mg F F Mg F F Mg F F Mg F F Mg F F Mg F F Mg F F Mg F F Mg F F Mg F F Mg F F Mg F F Mg F F Mg F F Mg F F Mg F F Mg F F Mg F F Mg F F Mg F F Mg F F Mg F F Mg F F Mg F F Mg F F Mg F F Mg F F Mg F F Mg F F Mg F F Mg F F Mg F F Mg F F Mg F F Mg F F Mg F F Mg F F Mg F F Mg F F Mg F F Mg F F Mg F F Mg F F Mg F F Mg F F Mg F F Mg F F Mg F F Mg F O La Bi La O O La Bi La O O La Bi La O O La Bi La O O La Bi La O O La Bi La O O La Bi La O O La Bi La O O La Bi La O O La Bi La O O La Bi La O O La Bi La O", "substrate_atoms": 192, "positions_from_the_learned_potential_A": [[-3.03, 6.22, 7.17], [-1.51, 6.82, 8.15], [-3.03, 7.89, 8.99], [-1.51, 5.54, 9.61], [-3.03, 4.59, 10.49], [-1.51, 8.25, 11.37], [-3.03, 5.96, 11.89], [-1.51, 6.88, 12.79], [-3.03, 7.78, 13.7], [-1.51, 5.49, 14.18], [-3.03, 4.59, 15.09], [-1.51, 8.27, 15.99], [-3.03, 5.97, 16.48], [-1.51, 6.88, 17.38], [-3.03, 7.78, 18.29], [-1.51, 5.49, 18.77], [-3.03, 4.59, 19.67], [-1.5, 8.22, 20.58], [-3.04, 5.89, 21.17], [-1.51, 6.8, 21.98], [-2.99, 7.8, 22.84], [-1.47, 5.64, 23.63], [3.0, 13.79, 24.53], [-1.51, 8.51, 25.33], [-3.03, 10.81, 7.17], [-1.51, 11.41, 8.15], [-3.03, 12.48, 8.99], [-1.51, 10.13, 9.61], [-3.03, 9.18, 10.49], [-1.51, 12.83, 11.37], [-3.03, 10.55, 11.89], [-1.51, 11.47, 12.79], [-3.03, 12.37, 13.7], [-1.51, 10.08, 14.18], [-3.03, 9.17, 15.09], [-1.51, 12.85, 15.99], [-3.03, 10.56, 16.48], [-1.51, 11.47, 17.38], [-3.03, 12.37, 18.29], [-1.51, 10.08, 18.77], [-3.03, 9.17, 19.67], [-1.49, 12.81, 20.52], [-3.02, 10.44, 21.12], [-1.47, 11.44, 21.88], [-3.03, 12.37, 22.53], [-1.51, 10.21, 23.46], [-2.99, 9.15, 24.16], [-1.85, 12.74, 24.86], [-0.0, 1.64, 7.17], [-4.54, 11.41, 8.15], [-0.0, 3.31, 8.99], [-4.54, 10.13, 9.61], [-0.0, 0.0, 10.49], [1.51, 3.66, 11.37], [0.0, 1.37, 11.89], [1.51, 2.29, 12.79], [-0.0, 3.2, 13.7], [-4.54, 10.08, 14.18], [0.0, 0.0, 15.09], [1.51, 3.68, 15.99], [-0.0, 1.39, 16.48], [1.51, 2.29, 17.38], [-0.0, 3.2, 18.29], [-4.54, 10.08, 18.77], [0.0, 0.0, 19.67], [1.5, 3.63, 20.53], [-0.06, 1.33, 21.15], [1.46, 2.24, 21.91], [0.05, 3.29, 22.87], [-4.5, 10.19, 23.51], [-5.99, 9.18, 24.41], [1.79, 3.62, 24.88], [-0.0, 6.22, 7.17], [1.51, 6.82, 8.15], [-0.0, 7.89, 8.99], [1.51, 5.54, 9.61], [-0.0, 4.59, 10.49], [1.51, 8.25, 11.37], [0.0, 5.96, 11.89], [1.51, 6.88, 12.79], [0.0, 7.78, 13.7], [1.51, 5.49, 14.18], [0.0, 4.59, 15.09], [1.51, 8.27, 15.99], [0.0, 5.97, 16.48], [1.51, 6.88, 17.38], [0.0, 7.78, 18.29], [1.51, 5.49, 18.77], [0.0, 4.59, 19.67], [1.52, 8.25, 20.56], [0.03, 5.93, 21.13], [1.51, 6.95, 21.96], [-0.04, 7.87, 22.82], [1.5, 5.72, 23.49], [0.13, 4.61, 24.45], [1.41, 8.26, 25.13], [-0.0, 10.81, 7.17], [1.51, 11.41, 8.15], [-0.0, 12.48, 8.99], [1.51, 10.13, 9.61], [-0.0, 9.18, 10.49], [1.51, 12.83, 11.37], [0.0, 10.55, 11.89], [1.51, 11.47, 12.79], [0.0, 12.37, 13.7], [1.51, 10.08, 14.18], [0.0, 9.17, 15.09], [1.51, 12.85, 15.99], [-0.0, 10.56, 16.48], [1.51, 11.47, 17.38], [0.0, 12.37, 18.29], [1.51, 10.08, 18.77], [0.0, 9.17, 19.67], [1.51, 12.85, 20.6], [0.07, 10.5, 21.16], [1.53, 11.55, 22.05], [-0.06, 12.46, 22.85], [1.52, 10.24, 23.58], [-0.01, 9.19, 24.19], [1.32, 12.77, 25.2], [-0.0, 15.4, 7.17], [1.51, 16.0, 8.15], [-0.0, 17.07, 8.99], [1.51, 14.71, 9.61], [-0.0, 13.76, 10.49], [-4.54, 8.25, 11.37], [0.0, 15.13, 11.89], [1.51, 16.05, 12.79], [-0.0, 16.96, 13.7], [1.51, 14.66, 14.18], [-0.0, 13.76, 15.09], [-4.54, 8.27, 15.99], [0.0, 15.15, 16.48], [1.51, 16.05, 17.38], [-0.0, 16.96, 18.29], [1.51, 14.66, 18.77], [-0.0, 13.76, 19.67], [-4.55, 8.23, 20.6], [-0.02, 15.12, 21.15], [1.5, 16.01, 22.03], [0.05, 17.07, 22.89], [1.44, 14.78, 23.64], [-0.18, 13.75, 24.44], [-4.34, 8.2, 25.18], [3.03, 6.22, 7.17], [-1.51, 16.0, 8.15], [3.03, 7.89, 8.99], [-1.51, 14.71, 9.61], [3.03, 4.59, 10.49], [4.54, 8.25, 11.37], [3.03, 5.96, 11.89], [4.54, 6.88, 12.79], [3.03, 7.78, 13.7], [-1.51, 14.66, 14.18], [3.03, 4.59, 15.09], [4.54, 8.27, 15.99], [3.03, 5.97, 16.48], [4.54, 6.88, 17.38], [3.03, 7.78, 18.29], [-1.51, 14.66, 18.77], [3.03, 4.59, 19.67], [4.53, 8.26, 20.57], [3.04, 5.91, 21.21], [4.56, 6.99, 22.01], [3.01, 7.92, 22.87], [-1.52, 14.86, 23.48], [3.01, 4.57, 23.72], [4.59, 8.08, 25.08], [3.03, 10.81, 7.17], [4.54, 11.41, 8.15], [3.03, 12.48, 8.99], [4.54, 10.13, 9.61], [3.03, 9.18, 10.49], [-1.51, 3.66, 11.37], [3.03, 10.55, 11.89], [-1.51, 2.29, 12.79], [3.03, 12.37, 13.7], [4.54, 10.08, 14.18], [3.03, 9.17, 15.09], [-1.51, 3.68, 15.99], [3.03, 10.56, 16.48], [-1.51, 2.29, 17.38], [3.03, 12.37, 18.29], [4.54, 10.08, 18.77], [3.03, 9.17, 19.67], [-1.52, 3.68, 20.62], [3.03, 10.55, 21.19], [-1.52, 2.36, 22.08], [3.02, 12.49, 22.97], [4.58, 10.2, 23.6], [3.06, 9.2, 24.42], [-1.4, 3.68, 25.19], [0.9, 4.91, 37.63], [0.9, 2.76, 36.72], [0.91, 8.76, 36.53], [2.92, 5.86, 36.97], [-3.13, 12.86, 36.06], [0.91, 2.58, 34.44], [2.92, 9.5, 33.65], [0.9, 6.59, 33.92], [-3.13, 12.67, 33.62], [0.91, 10.46, 32.87], [2.93, 8.98, 31.36], [2.92, 6.76, 30.47], [0.6, 3.98, 30.67], [0.97, 10.0, 30.54], [0.96, 7.77, 29.73], [2.92, 6.29, 28.04], [-3.08, 13.37, 26.98], [0.37, 1.24, 27.35], [0.92, 7.4, 27.39], [0.69, 5.28, 26.43], [-1.11, 14.08, 37.63], [-1.11, 11.93, 36.72], [4.94, 8.76, 36.53], [0.9, 15.03, 36.97], [0.91, 12.86, 36.06], [-1.11, 11.75, 34.44], [-5.15, 9.5, 33.65], [-1.12, 15.76, 33.92], [0.91, 12.67, 33.62], [4.94, 10.46, 32.87], [-5.16, 9.06, 31.34], [0.95, 16.02, 30.57], [-1.08, 12.94, 30.39], [4.92, 9.95, 30.52], [4.94, 7.64, 29.8], [1.02, 15.64, 28.26], [1.08, 13.43, 27.49], [-1.11, 10.8, 27.94], [-1.05, 16.48, 27.42], [-0.79, 14.36, 26.45], [-3.13, 4.91, 37.63], [2.92, 11.93, 36.72], [-3.13, 8.76, 36.53], [-1.11, 5.86, 36.97], [-1.11, 3.69, 36.06], [2.93, 11.75, 34.44], [-1.11, 9.5, 33.65], [-3.13, 6.59, 33.92], [-1.11, 3.5, 33.62], [-3.13, 10.46, 32.87], [-1.1, 9.14, 31.33], [-1.12, 6.97, 30.52], [3.2, 13.16, 30.72], [-3.18, 10.1, 30.51], [-3.15, 7.88, 29.75], [-1.14, 6.63, 28.18], [-1.16, 4.35, 27.49], [3.28, 10.36, 27.44], [-3.15, 7.55, 27.38], [-3.09, 5.34, 26.48]], "relaxed_positions_A": [[-3.03, 6.22, 7.17], [-1.51, 6.82, 8.15], [-3.03, 7.89, 8.99], [-1.51, 5.54, 9.61], [-3.03, 4.59, 10.49], [-1.51, 8.25, 11.37], [-3.03, 5.96, 11.89], [-1.51, 6.88, 12.79], [-3.03, 7.78, 13.7], [-1.51, 5.49, 14.18], [-3.03, 4.59, 15.09], [-1.51, 8.27, 15.99], [-3.03, 5.97, 16.48], [-1.51, 6.88, 17.38], [-3.03, 7.78, 18.29], [-1.51, 5.49, 18.77], [-3.03, 4.59, 19.67], [-1.5, 8.22, 20.57], [-3.04, 5.9, 21.15], [-1.5, 6.82, 22.02], [-3.01, 7.81, 22.82], [-1.48, 5.62, 23.62], [2.99, 13.74, 24.55], [-1.54, 8.32, 25.21], [-3.03, 10.81, 7.17], [-1.51, 11.41, 8.15], [-3.03, 12.48, 8.99], [-1.51, 10.13, 9.61], [-3.03, 9.18, 10.49], [-1.51, 12.83, 11.37], [-3.03, 10.55, 11.89], [-1.51, 11.47, 12.79], [-3.03, 12.37, 13.7], [-1.51, 10.08, 14.18], [-3.03, 9.17, 15.09], [-1.51, 12.85, 15.99], [-3.03, 10.56, 16.48], [-1.51, 11.47, 17.38], [-3.03, 12.37, 18.29], [-1.51, 10.08, 18.77], [-3.03, 9.17, 19.67], [-1.49, 12.8, 20.49], [-3.03, 10.45, 21.1], [-1.47, 11.44, 21.9], [-3.04, 12.42, 22.48], [-1.52, 10.19, 23.44], [-2.99, 9.15, 24.17], [-1.83, 12.69, 24.81], [-0.0, 1.64, 7.17], [-4.54, 11.41, 8.15], [-0.0, 3.31, 8.99], [-4.54, 10.13, 9.61], [-0.0, 0.0, 10.49], [1.51, 3.66, 11.37], [0.0, 1.37, 11.89], [1.51, 2.29, 12.79], [0.0, 3.2, 13.7], [-4.54, 10.08, 14.18], [0.0, 0.0, 15.09], [1.51, 3.68, 15.99], [0.0, 1.39, 16.48], [1.51, 2.29, 17.38], [0.0, 3.2, 18.29], [-4.54, 10.08, 18.77], [0.0, 0.0, 19.67], [1.49, 3.62, 20.49], [-0.06, 1.35, 21.12], [1.46, 2.25, 21.92], [0.05, 3.3, 22.85], [-4.5, 10.18, 23.47], [-5.99, 9.21, 24.4], [1.79, 3.58, 24.86], [-0.0, 6.22, 7.17], [1.51, 6.82, 8.15], [-0.0, 7.89, 8.99], [1.51, 5.54, 9.61], [-0.0, 4.59, 10.49], [1.51, 8.25, 11.37], [0.0, 5.96, 11.89], [1.51, 6.88, 12.79], [0.0, 7.78, 13.7], [1.51, 5.49, 14.18], [0.0, 4.59, 15.09], [1.51, 8.27, 15.99], [0.0, 5.97, 16.48], [1.51, 6.88, 17.38], [0.0, 7.78, 18.29], [1.51, 5.49, 18.77], [0.0, 4.59, 19.67], [1.52, 8.25, 20.54], [0.02, 5.95, 21.12], [1.51, 6.97, 21.98], [-0.03, 7.89, 22.83], [1.5, 5.69, 23.47], [0.13, 4.58, 24.46], [1.44, 8.27, 25.12], [-0.0, 10.81, 7.17], [1.51, 11.41, 8.15], [-0.0, 12.48, 8.99], [1.51, 10.13, 9.61], [-0.0, 9.18, 10.49], [1.51, 12.83, 11.37], [0.0, 10.55, 11.89], [1.51, 11.47, 12.79], [0.0, 12.37, 13.7], [1.51, 10.08, 14.18], [0.0, 9.17, 15.09], [1.51, 12.85, 15.99], [0.0, 10.56, 16.48], [1.51, 11.47, 17.38], [0.0, 12.37, 18.29], [1.51, 10.08, 18.77], [0.0, 9.17, 19.67], [1.51, 12.84, 20.58], [0.06, 10.52, 21.12], [1.53, 11.55, 22.06], [-0.06, 12.47, 22.83], [1.51, 10.23, 23.55], [-0.03, 9.21, 24.26], [1.32, 12.74, 25.16], [-0.0, 15.4, 7.17], [1.51, 16.0, 8.15], [-0.0, 17.07, 8.99], [1.51, 14.71, 9.61], [-0.0, 13.76, 10.49], [-4.54, 8.25, 11.37], [0.0, 15.13, 11.89], [1.51, 16.05, 12.79], [0.0, 16.96, 13.7], [1.51, 14.66, 14.18], [0.0, 13.76, 15.09], [-4.54, 8.27, 15.99], [0.0, 15.15, 16.48], [1.51, 16.05, 17.38], [0.0, 16.96, 18.29], [1.51, 14.66, 18.77], [0.0, 13.76, 19.67], [-4.55, 8.22, 20.58], [-0.02, 15.13, 21.13], [1.5, 16.01, 22.05], [0.05, 17.08, 22.87], [1.44, 14.77, 23.64], [-0.19, 13.72, 24.45], [-4.38, 8.22, 25.16], [3.03, 6.22, 7.17], [-1.51, 16.0, 8.15], [3.03, 7.89, 8.99], [-1.51, 14.71, 9.61], [3.03, 4.59, 10.49], [4.54, 8.25, 11.37], [3.03, 5.96, 11.89], [4.54, 6.88, 12.79], [3.03, 7.78, 13.7], [-1.51, 14.66, 14.18], [3.03, 4.59, 15.09], [4.54, 8.27, 15.99], [3.03, 5.97, 16.48], [4.54, 6.88, 17.38], [3.03, 7.78, 18.29], [-1.51, 14.66, 18.77], [3.03, 4.59, 19.67], [4.53, 8.25, 20.55], [3.03, 5.93, 21.18], [4.56, 6.99, 22.02], [3.01, 7.93, 22.86], [-1.52, 14.85, 23.47], [3.01, 4.55, 23.76], [4.59, 8.12, 25.05], [3.03, 10.81, 7.17], [4.54, 11.41, 8.15], [3.03, 12.48, 8.99], [4.54, 10.13, 9.61], [3.03, 9.18, 10.49], [-1.51, 3.66, 11.37], [3.03, 10.55, 11.89], [-1.51, 2.29, 12.79], [3.03, 12.37, 13.7], [4.54, 10.08, 14.18], [3.03, 9.17, 15.09], [-1.51, 3.68, 15.99], [3.03, 10.56, 16.48], [-1.51, 2.29, 17.38], [3.03, 12.37, 18.29], [4.54, 10.08, 18.77], [3.03, 9.17, 19.67], [-1.52, 3.68, 20.59], [3.03, 10.56, 21.17], [-1.52, 2.37, 22.08], [3.02, 12.49, 22.95], [4.58, 10.21, 23.57], [3.05, 9.22, 24.41], [-1.4, 3.63, 25.15], [0.92, 4.89, 37.55], [0.92, 2.73, 36.63], [0.92, 8.74, 36.44], [2.93, 5.83, 36.88], [-3.12, 12.83, 35.97], [0.92, 2.55, 34.35], [2.94, 9.47, 33.56], [0.91, 6.57, 33.83], [-3.12, 12.64, 33.53], [0.92, 10.43, 32.78], [2.94, 9.03, 31.26], [2.94, 6.8, 30.43], [0.89, 3.98, 30.62], [0.95, 10.03, 30.44], [0.95, 7.76, 29.68], [2.93, 6.28, 27.95], [-3.07, 13.31, 27.02], [0.41, 1.25, 27.34], [0.91, 7.37, 27.35], [0.67, 5.24, 26.39], [-1.1, 14.06, 37.55], [-1.1, 11.91, 36.63], [4.96, 8.74, 36.44], [0.92, 15.01, 36.88], [0.92, 12.83, 35.97], [-1.1, 11.73, 34.35], [-5.13, 9.47, 33.56], [-1.1, 15.74, 33.83], [0.92, 12.64, 33.53], [4.96, 10.43, 32.78], [-5.14, 9.09, 31.25], [0.94, 16.03, 30.51], [-1.1, 13.08, 30.53], [4.94, 10.0, 30.44], [4.95, 7.7, 29.72], [1.0, 15.61, 28.19], [1.05, 13.37, 27.51], [-1.08, 10.6, 27.67], [-1.05, 16.45, 27.37], [-0.8, 14.32, 26.41], [-3.12, 4.89, 37.55], [2.94, 11.91, 36.63], [-3.11, 8.74, 36.44], [-1.1, 5.83, 36.88], [-1.1, 3.66, 35.97], [2.94, 11.73, 34.35], [-1.1, 9.47, 33.56], [-3.12, 6.57, 33.83], [-1.1, 3.47, 33.53], [-3.11, 10.43, 32.78], [-1.09, 9.11, 31.26], [-1.11, 6.91, 30.48], [2.97, 13.17, 30.69], [-3.13, 10.08, 30.43], [-3.13, 7.84, 29.7], [-1.14, 6.54, 28.16], [-1.15, 4.29, 27.5], [3.25, 10.38, 27.38], [-3.12, 7.48, 27.34], [-3.09, 5.26, 26.48]], "largest_force_eV_per_A": 0.058}, "run_times": ["structure search with the learned potential PET-MAD and D3 (252 atoms): 540 s on 16 vCPUs (AMD EPYC).", "r²SCAN+rVV10 potentials and edges of a bulk crystal in our DFT code (6 atoms): 3 s on 16 vCPUs (AMD EPYC).", "HSE06 band edges of a bulk crystal in our DFT code (6 atoms): 5 s on 16 vCPUs (Intel Xeon).", "r²SCAN+rVV10 relaxation of a slab in our DFT code, 3 runs (60 to 252 atoms): 135 to 1,442 s each on 16 vCPUs (AMD EPYC, Intel Xeon).", "r²SCAN+rVV10 single point of a slab in our DFT code (252 atoms): 297 s on 60 vCPUs (AMD EPYC).", "r²SCAN+rVV10 single point of a slab in our DFT code, 2 runs (60 to 192 atoms): 67 to 207 s each on 16 vCPUs (AMD EPYC)."]}